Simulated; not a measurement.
{"property": "nucleation of a metal on a surface: a small cluster, flat against heaped", "metal": "Sb", "atoms": 6, "substrate": "Ta(110)", "series": ["Sb clusters on Ta(110), by the number of atoms", "Clusters of 6 atoms on Ta(110), by the metal", "Clusters of 6 Sb atoms, by the substrate"], "slab": "The slab was cut from the bulk crystal, and its lowest 48 atoms are held. Its cell has 96 atoms.", "method": "Plane-wave PAW DFT, with a dipole correction, a 3×3 k-mesh and 0.15 eV of Gaussian smearing, from which the energies are extrapolated to none. r²SCAN+rVV10 (cutoff 450 eV) chose the structures. RPBE (420 eV) and PBEsol (420 eV) relaxed those again wherever they give a value, with no wider search. Each of these has its own lattice constant. In the DFT code each final energy had a search for lower electronic states with collinear spins, which doesn't try every magnetic order. There is no spin–orbit, zero-point or thermal term, and no vibrations were calculated. The free atom is in each method's lowest state, which needn't be the real atom's.", "search": "The learned potentials PET-MAD-S v1.6.0 and PET-OMat-S v1.0.0 (with D3) relaxed 200 random, grown and altered starts, and any that split or came within 4.3 Å of its periodic image was dropped. r²SCAN+rVV10 at 450 eV on a 2×2 k-mesh shifted off Γ began to relax 15 of their low structures, and went on with 7, of which 3 had the full settings. A potential also chose some of the relaxations' steps, but every structure here ends on DFT's own forces (at most 0.06 eV/Å, or 0.08 in the other relaxed methods).", "definitions": "A cluster is heaped if an atom sits on top of others, or stands over 1.2 Å above one and clearly further from the slab, so an upright one counts. Any other is called flat, and can be tilted, puckered or even three-dimensional. Either may be a saddle. One under which a bond of the slab has parted counts apart, as reacted. Reactions, alloying and defects weren't searched for. But for their difference, the energies are of the lower of flat and heaped, and a positive binding is a gain.", "known_errors": "This method missed our own marks against measurements. In r²SCAN+rVV10, dimers' binding on metals had a median error of 47% (0.09 eV; always guessing the measured median gives 34%), too strong in 6 of 14, with the right sign in 10 of 11 changes over 0.1 eV. Lone atoms' binding, nearly all on metals, had a median error of 26% (0.53 eV; always guessing the measured median gives 15%), too strong in 21 of 26, with the right sign in 48 of 62 changes over 0.1 eV. Whether the flat cluster of six is the lower gave the observed wetting in 50 of 59 pairs, and wrongly said 'wets' in 9 and 'does not wet' in 0, while guessing that metals alone are wetted gets 50. No nitride, silica or passivated face was among these. A search of twice the effort from another seed, on 25 random pairs of this sort, ended over 0.1 eV lower for 8 of 129 structures and as much higher for 1 (by at most 1.2 eV, or 11% of that one's binding against free atoms). It found 6 forms that the first hadn't, and missed 3. With a denser mesh (and a metal one layer thicker) or a wider sheet, the binding per atom of 12 clusters of four against free atoms moved by at most 0.09 eV (2%). Heaped less flat moved by at most 0.11 eV (10% of its mean size), but for one case whose new search missed the lowest heap, by 2.0 eV.", "energies_eV": {"heaped less flat, for the whole cluster (positive if flat is lower)": {"r²SCAN+rVV10": 5.12, "RPBE": 4.4, "PBEsol": 4.8}, "binding per atom, against lone adatoms": {"r²SCAN+rVV10": -0.04, "RPBE": -0.06, "PBEsol": 0.01}, "binding of the last atom, against a lone adatom": {"r²SCAN+rVV10": -0.26, "RPBE": -0.26, "PBEsol": -0.18}, "binding per atom, against free atoms": {"r²SCAN+rVV10": 4.69, "RPBE": 3.94, "PBEsol": 4.82}, "binding against two clusters, of 4 and 2 atoms": {"r²SCAN+rVV10": -0.13, "RPBE": -0.19, "PBEsol": -0.09}, "binding against two clusters, of 3 and 3 atoms": {"r²SCAN+rVV10": -0.16, "RPBE": -0.21, "PBEsol": -0.13}}, "agreement_on_the_sign": {"heaped less flat, for the whole cluster (positive if flat is lower)": "all 3 methods agree", "binding per atom, against lone adatoms": "too close to tell, as a value is within 0.04 eV of zero"}, "structures_in_r²SCAN+rVV10": {"surface_cell_ang": [[11.41, -8.07], [7.61, 10.76]], "flat": {"shape": "planar", "raised_atoms": 0, "distances_between_neighbours_ang": [3.07, 3.09, 3.1, 3.15, 3.19], "each_atom's_nearest_in_the_slab_ang": ["Ta 2.77, Ta 2.86", "Ta 2.77, Ta 2.94, Ta 3.15", "Ta 2.81, Ta 2.84, Ta 3.17", "Ta 2.82, Ta 2.92, Ta 3.14", "Ta 2.75, Ta 2.87, Ta 2.99", "Ta 2.74, Ta 2.88, Ta 3.08"], "heights_over_the_clean_slab's_highest_atom_but_H_ang": [2.24, 2.3, 2.35, 2.37, 2.22, 2.24], "largest_move_of_a_slab_atom_but_H_ang": 0.21, "bader_charge_e": -2.99, "atoms'_Hirshfeld_moments_muB": [0.0, 0.0, 0.0, 0.0, 0.0, 0.0], "moment_of_the_cell_muB": 0.0, "work_function_eV": 4.97, "binding_within_the_cluster_lifted_off_and_frozen_eV": 6.29, "binding_of_that_frozen_cluster_to_the_slab_eV": 21.83, "distance_to_its_periodic_image_ang": 4.4, "atoms_from_its_middle_ang": ["Sb -3.63 3.12 -0.05", "Sb -0.56 3.48 0.02", "Sb 0.42 0.54 0.06", "Sb 1.31 -2.48 0.09", "Sb 4.36 -2.21 -0.07", "Sb -1.88 -2.44 -0.05"], "nearest_slab_atoms_ang": ["Ta -2.66 -3.75 -2.32", "Ta 5.12 -0.78 -2.29", "Ta -4.48 1.69 -2.26", "Ta 0.39 4.65 -2.30", "Ta 1.31 1.92 -2.22", "Ta 0.22 -3.69 -2.21", "Ta -0.65 -0.90 -2.15", "Ta -2.48 4.56 -2.23", "Ta 3.10 -3.64 -2.21", "Ta 2.26 -0.83 -2.12", "Ta -1.61 1.77 -2.13", "Ta 6.04 -3.59 -2.13", "Ta -3.51 -1.00 -2.23"]}, "heaped": {"shape": "three-dimensional", "raised_atoms": 2, "distances_between_neighbours_ang": [2.69, 2.77, 2.92, 2.98, 3.03, 3.45, 3.47], "each_atom's_nearest_in_the_slab_ang": ["Ta 2.77, Ta 2.86, Ta 3.04", "Ta 4.67", "Ta 4.99", "Ta 2.70, Ta 2.81, Ta 2.98", "Ta 2.70, Ta 2.80, Ta 3.07", "Ta 2.76, Ta 2.92, Ta 3.07"], "heights_over_the_clean_slab's_highest_atom_but_H_ang": [2.29, 4.63, 4.86, 2.12, 2.16, 2.25], "largest_move_of_a_slab_atom_but_H_ang": 0.28, "bader_charge_e": -2.1, "atoms'_Hirshfeld_moments_muB": [0.0, 0.0, 0.0, 0.0, 0.0, 0.0], "moment_of_the_cell_muB": 0.0, "work_function_eV": 4.7, "binding_within_the_cluster_lifted_off_and_frozen_eV": 9.46, "binding_of_that_frozen_cluster_to_the_slab_eV": 13.54, "distance_to_its_periodic_image_ang": 9.0, "atoms_from_its_middle_ang": ["Sb 1.27 -0.56 -0.76", "Sb -0.65 -0.33 1.58", "Sb -0.36 2.34 1.81", "Sb -0.06 2.64 -0.93", "Sb -2.17 -0.62 -0.89", "Sb 1.97 -3.46 -0.81"], "nearest_slab_atoms_ang": ["Ta 1.12 3.78 -3.07", "Ta -2.96 -2.03 -3.06", "Ta 0.90 -4.63 -3.06", "Ta 1.97 1.00 -2.94", "Ta -0.94 0.86 -2.92", "Ta -0.05 -1.92 -2.90", "Ta 2.96 -1.78 -2.98", "Ta -1.96 3.60 -3.02", "Ta -3.82 0.90 -2.99", "Ta 3.82 -4.54 -3.02"]}}, "lone_adatom": {"binding_against_the_free_atom_eV": {"r²SCAN+rVV10": 4.73, "RPBE": 4.0, "PBEsol": 4.81}, "in_r²SCAN+rVV10": {"each_atom's_nearest_in_the_slab_ang": ["Ta 2.76, Ta 2.76, Ta 3.11, Ta 3.11"], "heights_over_the_clean_slab's_highest_atom_but_H_ang": [2.12], "largest_move_of_a_slab_atom_but_H_ang": 0.13, "bader_charge_e": -0.7, "atoms'_Hirshfeld_moments_muB": [0.0], "moment_of_the_cell_muB": 0.0, "work_function_eV": 5.01}}, "free_atom's_unpaired_electrons": {"r²SCAN+rVV10": 3.0, "RPBE": 3.0, "PBEsol": 3.0}, "clean_slab_in_r²SCAN+rVV10": {"work_function_eV": 4.99}, "other_runs": "Those of the lone adatom, the clean slab and the other references are in this pair's record of two atoms, and each smaller cluster's in its own.", "run_times": ["search for a cluster's structures on the learned potential PET-MAD-S v1.6.0 (102 atoms): 411 s on 8 vCPUs (Intel Xeon).", "search for a cluster's structures on the learned potential PET-OMat-S v1.0.0 (102 atoms): 291 s on 8 vCPUs (AMD EPYC).", "r²SCAN+rVV10 points of a first look at a cluster (first steps chosen on PET-MAD-S v1.6.0, corrected to them), in the DFT code, 9 runs (102 atoms): 332 to 964 s each on 8 vCPUs (AMD EPYC, AMD EPYC 9755, Intel Xeon).", "r²SCAN+rVV10 points of a first look at a cluster (first steps chosen on PET-OMat-S v1.0.0, corrected to them), in the DFT code, 6 runs (102 atoms): 340 to 1,218 s each on 8 vCPUs (AMD EPYC, AMD EPYC 9755, Intel Xeon).", "r²SCAN+rVV10 points that relax a cluster (first steps chosen on PET-OMat-S v1.0.0, corrected to them), in the DFT code (102 atoms): 6,127 s on 8 vCPUs (AMD EPYC 9755).", "r²SCAN+rVV10 points that relax a cluster, with the search for lower states (first steps chosen on PET-OMat-S v1.0.0, corrected to them), in the DFT code, 2 runs (102 atoms): 1,345 to 3,061 s each on 32 vCPUs (AMD EPYC, AMD EPYC 9755).", "r²SCAN+rVV10 points that relax a cluster, with the search for lower states (first steps chosen on PET-MAD-S v1.6.0, corrected to them), in the DFT code (102 atoms): 1,264 s on 32 vCPUs (Intel Xeon).", "RPBE points that relax a cluster, with the search for lower states (first steps chosen on PET-OMat-S v1.0.0, corrected to them), in the DFT code (102 atoms): 1,112 s on 32 vCPUs (AMD EPYC 9755).", "PBEsol points that relax a cluster, with the search for lower states (first steps chosen on PET-OMat-S v1.0.0, corrected to them), in the DFT code (102 atoms): 536 s on 32 vCPUs (Intel Xeon).", "r²SCAN+rVV10 single points of a cluster lifted off its slab, with the search for lower states, in the DFT code, 2 runs (6 atoms): 178 to 282 s each on 8 vCPUs (AMD EPYC 9755).", "RPBE points that relax a cluster, with the search for lower states (first steps chosen on PET-MAD-S v1.6.0, corrected to them), in the DFT code (102 atoms): 910 s on 32 vCPUs (AMD EPYC 9755).", "PBEsol points that relax a cluster, with the search for lower states (first steps chosen on PET-MAD-S v1.6.0, corrected to them), in the DFT code (102 atoms): 597 s on 32 vCPUs (Intel Xeon)."]}